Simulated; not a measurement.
{"series": "Wet etching by F⁻, with 3 further water molecules: Si–NHSiH₃, with OH or F on the centre", "what_changes": "the number of F groups on the centre", "about": "These values are gathered from the members' own records, and the series may have further members that aren't given here. A pair of members is compared in the methods that have both. The methods disagree on it if two put it in opposite orders, each by more than any stated margin, and it's otherwise too close to tell if one is within that margin. Signs are counted likewise. A percentage is null where the mean size is within the margin. Agreement between methods doesn't show that they're right.", "quantities": [{"quantity": "the free-energy barrier at 25 °C, in kJ/mol, as the largest rise from the separate reactants, their complex or an intermediate", "methods_and_checks": ["Each cluster is a free molecule, whose name gives the bond that breaks after a dash, or as atoms 1 and 2 of its SMILES, and one step's rate isn't a film's etch rate. The functionals' values are def2-TZVPD single points by PySCF 2.15.1, in SMD water unless another continuum is named, on B3LYP-D4's structures, which a learned potential proposed, and with B3LYP-D4's vibrations. Any CCSD(T) is Psi4 1.11's DLPNO, with MP2's correction to the basis limit and ωB97M-V's solvation. The separate reactants are the cluster alone, and the etchant with its waters, each at 1 mol/L but for water, which is pure. Every method's barrier is along the path whose top is the lowest found by ωB97M-V, though it may start from a minimum beside that path, and every method's highest free energy is on that same path, which needn't be the lowest by the other methods. These calculations missed their check against measurements. ωB97M-V's barriers are 13 kJ/mol (17%) off on average for molecules in water, and order 49 of 53 clearly different pairs rightly, but its differences are about as far off as the measured ones are large. Against films' etch rates it's 27 kJ/mol (30%) off for Si, Ge and their compounds, and 44 (54%) too low for metals' oxides. It orders only 24 of 35 clear pairs of films rightly, and wrongly makes nitride faster than silica in dilute HF, and Ge slower than Si in H₂O₂."], "members": [{"member": "Si(OH)₃–NHSiH₃", "note": "Associative.", "ωB97M-V": 64.8, "PBE0-D3(BJ)": 60.4, "r²SCAN-D4": 48.3, "LC-ωPBE-D3(BJ)": 68.7, "CCSD(T)": 68.8, "ωB97M-V in C-PCM": 61.1}, {"member": "Si(OH)₂F–NHSiH₃", "note": "Associative.", "ωB97M-V": 59.4, "PBE0-D3(BJ)": 52.7, "r²SCAN-D4": 45.0, "LC-ωPBE-D3(BJ)": 61.0, "CCSD(T)": 62.0, "ωB97M-V in C-PCM": 58.7}, {"member": "Si(OH)F₂–NHSiH₃", "note": "Associative.", "ωB97M-V": 59.3, "PBE0-D3(BJ)": 59.7, "r²SCAN-D4": 54.7, "LC-ωPBE-D3(BJ)": 55.8, "CCSD(T)": 68.2, "ωB97M-V in C-PCM": 61.0}, {"member": "SiF₃–NHSiH₃", "note": "Associative. Its record lists a doubt.", "ωB97M-V": 49.8, "PBE0-D3(BJ)": 45.1, "r²SCAN-D4": 34.0, "LC-ωPBE-D3(BJ)": 44.9, "CCSD(T)": 58.1, "ωB97M-V in C-PCM": 48.4}], "agreement": {"margin": 4.0, "all methods": {"on_each_member's_sign": {"agree": 4, "disagree": 0}, "on_each_pair's_order": {"agree": 2, "disagree": 2, "too_close_to_tell": 2}}, "PBE0-D3(BJ) against ωB97M-V": {"on_each_member's_sign": {"agree": 4, "disagree": 0}, "on_each_pair's_order": {"agree": 4, "disagree": 0, "too_close_to_tell": 2}, "mean_difference": -3.85, "mean_absolute_difference_as_percent_of_the_mean_size": 6.9, "mean_absolute_difference_in_changes_between_members_as_percent_of_their_mean_size": 47.9}, "r²SCAN-D4 against ωB97M-V": {"on_each_member's_sign": {"agree": 4, "disagree": 0}, "on_each_pair's_order": {"agree": 3, "disagree": 1, "too_close_to_tell": 2}, "mean_difference": -12.8, "mean_absolute_difference_as_percent_of_the_mean_size": 22.0, "mean_absolute_difference_in_changes_between_members_as_percent_of_their_mean_size": 82.3}, "LC-ωPBE-D3(BJ) against ωB97M-V": {"on_each_member's_sign": {"agree": 4, "disagree": 0}, "on_each_pair's_order": {"agree": 5, "disagree": 0, "too_close_to_tell": 1}, "mean_difference": -0.725, "mean_absolute_difference_as_percent_of_the_mean_size": 6.0, "mean_absolute_difference_in_changes_between_members_as_percent_of_their_mean_size": 69.8}, "CCSD(T) against ωB97M-V": {"on_each_member's_sign": {"agree": 4, "disagree": 0}, "on_each_pair's_order": {"agree": 3, "disagree": 0, "too_close_to_tell": 3}, "mean_difference": 5.95, "mean_absolute_difference_as_percent_of_the_mean_size": 10.2, "mean_absolute_difference_in_changes_between_members_as_percent_of_their_mean_size": 51.4}, "ωB97M-V in C-PCM against ωB97M-V": {"on_each_member's_sign": {"agree": 4, "disagree": 0}, "on_each_pair's_order": {"agree": 3, "disagree": 0, "too_close_to_tell": 3}, "mean_difference": -1.02, "mean_absolute_difference_as_percent_of_the_mean_size": 3.2, "mean_absolute_difference_in_changes_between_members_as_percent_of_their_mean_size": 37.5}}}, {"quantity": "the path's highest free energy above the separate reactants at 25 °C, in kJ/mol", "methods_and_checks": ["Each cluster is a free molecule, whose name gives the bond that breaks after a dash, or as atoms 1 and 2 of its SMILES, and one step's rate isn't a film's etch rate. The functionals' values are def2-TZVPD single points by PySCF 2.15.1, in SMD water unless another continuum is named, on B3LYP-D4's structures, which a learned potential proposed, and with B3LYP-D4's vibrations. Any CCSD(T) is Psi4 1.11's DLPNO, with MP2's correction to the basis limit and ωB97M-V's solvation. The separate reactants are the cluster alone, and the etchant with its waters, each at 1 mol/L but for water, which is pure. Every method's barrier is along the path whose top is the lowest found by ωB97M-V, though it may start from a minimum beside that path, and every method's highest free energy is on that same path, which needn't be the lowest by the other methods. These calculations missed their check against measurements. ωB97M-V's barriers are 13 kJ/mol (17%) off on average for molecules in water, and order 49 of 53 clearly different pairs rightly, but its differences are about as far off as the measured ones are large. Against films' etch rates it's 27 kJ/mol (30%) off for Si, Ge and their compounds, and 44 (54%) too low for metals' oxides. It orders only 24 of 35 clear pairs of films rightly, and wrongly makes nitride faster than silica in dilute HF, and Ge slower than Si in H₂O₂."], "members": [{"member": "Si(OH)₃–NHSiH₃", "ωB97M-V": 64.8, "PBE0-D3(BJ)": 60.4, "r²SCAN-D4": 48.3, "LC-ωPBE-D3(BJ)": 68.7, "CCSD(T)": 68.8, "ωB97M-V in C-PCM": 61.1}, {"member": "Si(OH)₂F–NHSiH₃", "ωB97M-V": 58.1, "PBE0-D3(BJ)": 52.7, "r²SCAN-D4": 40.7, "LC-ωPBE-D3(BJ)": 61.0, "CCSD(T)": 62.0, "ωB97M-V in C-PCM": 52.6}, {"member": "Si(OH)F₂–NHSiH₃", "ωB97M-V": 43.0, "PBE0-D3(BJ)": 49.8, "r²SCAN-D4": 36.7, "LC-ωPBE-D3(BJ)": 46.9, "CCSD(T)": 55.0, "ωB97M-V in C-PCM": 42.3}, {"member": "SiF₃–NHSiH₃", "ωB97M-V": 21.0, "PBE0-D3(BJ)": 21.3, "r²SCAN-D4": 16.4, "LC-ωPBE-D3(BJ)": 23.7, "CCSD(T)": 29.3, "ωB97M-V in C-PCM": 23.9}], "agreement": {"margin": 4.0, "all methods": {"on_each_member's_sign": {"agree": 4, "disagree": 0}, "on_each_pair's_order": {"agree": 5, "disagree": 0, "too_close_to_tell": 1}}, "PBE0-D3(BJ) against ωB97M-V": {"on_each_member's_sign": {"agree": 4, "disagree": 0}, "on_each_pair's_order": {"agree": 5, "disagree": 0, "too_close_to_tell": 1}, "mean_difference": -0.675, "mean_absolute_difference_as_percent_of_the_mean_size": 9.0, "mean_absolute_difference_in_changes_between_members_as_percent_of_their_mean_size": 28.2}, "r²SCAN-D4 against ωB97M-V": {"on_each_member's_sign": {"agree": 4, "disagree": 0}, "on_each_pair's_order": {"agree": 5, "disagree": 0, "too_close_to_tell": 1}, "mean_difference": -11.2, "mean_absolute_difference_as_percent_of_the_mean_size": 24.0, "mean_absolute_difference_in_changes_between_members_as_percent_of_their_mean_size": 33.2}, "LC-ωPBE-D3(BJ) against ωB97M-V": {"on_each_member's_sign": {"agree": 4, "disagree": 0}, "on_each_pair's_order": {"agree": 6, "disagree": 0}, "mean_difference": 3.35, "mean_absolute_difference_as_percent_of_the_mean_size": 7.2, "mean_absolute_difference_in_changes_between_members_as_percent_of_their_mean_size": 3.1}, "CCSD(T) against ωB97M-V": {"on_each_member's_sign": {"agree": 4, "disagree": 0}, "on_each_pair's_order": {"agree": 6, "disagree": 0}, "mean_difference": 7.05, "mean_absolute_difference_as_percent_of_the_mean_size": 15.1, "mean_absolute_difference_in_changes_between_members_as_percent_of_their_mean_size": 19.5}, "ωB97M-V in C-PCM against ωB97M-V": {"on_each_member's_sign": {"agree": 4, "disagree": 0}, "on_each_pair's_order": {"agree": 6, "disagree": 0}, "mean_difference": -1.75, "mean_absolute_difference_as_percent_of_the_mean_size": 6.8, "mean_absolute_difference_in_changes_between_members_as_percent_of_their_mean_size": 19.2}}}]}